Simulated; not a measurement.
{"property": "local vibrational modes of a defect", "host": "monoclinic HfO₂", "formula": "HfO2", "defect": "F on a site of O", "symbol": "F_O", "charge": "+1", "space_group_of_the_host": "P2_1/c", "series": ["Local modes of an atom on a site of O in monoclinic HfO₂", "Local modes of F_O in monoclinic HfO₂, by charge", "Local modes of F_O(+1) across hosts"], "method": "Every value is calculated by DFT, and not measured, in the plane-wave PAW program VASP 6.6.1, and is in the meta-GGA r²SCAN unless it's under another method's name. The cell has 96 sites, on the lattice of r²SCAN in our DFT code, with one mean-value k-point, a cutoff of 500 eV and the PAW files F_GW_new, Hf_sv_GW and O_GW_new. Its charge has a uniform background, and its forces no correction for that. Each run began with a rough one in PBEsol, from neutral atoms, whose mismatch in charge can set off a BRMIX warning there. The form and spin that it starts from were the lowest at this charge in HSE06, in a search of many sites, shapes and spins in our DFT code, on an earlier build, in which this charge is stable for some Fermi levels. That leaves out states whose carrier spreads into the host's bands. Such a search misses a lower form in about 4% of cases. r²SCAN relaxed that start, and moved the light atom (F#1) by ±0.02 Å along three axes. The other force constants began as the perfect supercell's in r²SCAN, with guessed springs for new bonds. Those that a local mode needs were then calculated, by further moves along it, until at least 95% of it lay along calculated moves. That analysis is by our own code. To compare methods, the screened hybrid HSE06 and the GGAs PBEsol and RPBE were each set to relax the defect in that cell, and to move one light atom there along its stiffest axis. All keep that one lattice. Each method's own would change its values. There is no dispersion term, spin–orbit coupling, temperature or zero-point expansion of the lattice.", "lab_check": "For modes of heavier atoms, r²SCAN passed a check against 45 measured lines in semiconductors, with none in an oxide. It found no mode for one. Its harmonic values of the rest were 2.0% off on average and 9% at worst, and its changes between defects in one host were 8% off, with the right sign in 269 of the 270 that were over 3%. HSE06 was about 2% off, and PBEsol and RPBE 3 to 4% too low. Over both H and heavier atoms, 45 isotope shifts were 4.6% off. Most of the measured lines were read in abstracts, reviews and tables, and no mode in a gap of the host's bands was among them.", "known_error": "In 95 defects in oxides, nitrides and other crystals with wide gaps, a cell of about twice this size changed local modes by 0.5% on average and 2.6% at most, but for one that relaxed otherwise. A 2×2×2 k-mesh changed those of about 120 defects by 0.2% on average and 3% at most. Harder PAW files at 950 eV changed 115 defects' modes by 0.5% on average and 7% at most. Moving every atom changed three defects' by at most 0.2%. A mode near a band's edge can count as local in one cell and not in another, and one can be missed if it's weakly localised, above all in a gap, or if it lies mostly on a displaced neighbour. Under 1,000 cm⁻¹ HSE06's values, which come from its forces, are now and then rough. ", "definitions": "A local mode here lies outside the perfect crystal's phonon bands (over 1% above their top, or in a gap and 2.5% clear of them), and has at least 30% of its kinetic energy on the light atoms and their neighbours. The defect's other atoms may have modes of their own, which are given apart, and only where they were calculated and lie over 2% above the bands. The point group is that of the atoms within about 3 Å of the defect, to 0.05 Å. Modes that it makes degenerate are given as one, at their mean, since the cell's shape and its k-points can split them, and can lower the point group too. Wavenumbers are harmonic unless they're called anharmonic, and are for each element's commonest isotope. Whether a mode shows in infrared absorption or Raman scattering isn't calculated. A light atom's force constants and own wavenumbers are with every other atom held, along its three principal axes, and aren't lines of a spectrum. Its quartiles are those of the wavenumbers among which its kinetic energy along that axis is shared once all atoms move. Inside the host's bands these are rough, since they rest mostly on the perfect crystal's force constants, and are no sharp lines. A small v is a vacancy.", "structure_in_r²SCAN": {"shape": "One F lies on a 3-fold site of O, with 3 Hf at 2.15 to 2.28 Å and 6 O at 2.48 to 2.78 Å.", "point_group": "C1", "atoms_Å": {"F#1": "0.000 0.000 0.000", "Hf#2": "1.802 1.148 0.250", "Hf#3": "-1.292 -1.601 0.724", "Hf#4": "-0.813 0.699 -2.010", "O#5": "-2.250 -0.472 -0.932", "O#6": "0.933 1.716 -1.620"}, "largest_force_left_eV/Å": 0.008}, "electrons_in_r²SCAN": {"net_spin_μB": 0, "least_gap_within_one_spin_at_the_k_point_eV": 4.78, "energies_of_other_net_spins_above_it_unrelaxed_eV": {"2 μB": 4.79}}, "top_of_the_host's_phonon_bands_in_r²SCAN": "820 cm⁻¹, from the force constants of a perfect cell of 144 sites. Those lack the long-range field of the longest longitudinal optical waves, which may lie higher, or in a gap. Without that field a gap among the optical bands can also close, and a mode in it then isn't listed.", "local_modes": "In r²SCAN none was found about F#1, whose motion is shared among the host's own modes, or only weakly localised.", "light_atoms_in_r²SCAN": [{"atom": "F#1", "neighbours_Å": {"Hf#2": 2.151, "Hf#3": 2.181, "Hf#4": 2.278, "O#5": 2.481, "O#6": 2.538}, "principal_axes": [{"axis": "-0.75 -0.65 0.11", "force_constant_eV/Å²": 15.4, "own_wavenumber_cm⁻¹": 470, "quartiles_cm⁻¹": [390, 440, 520]}, {"axis": "0.39 -0.31 0.86", "force_constant_eV/Å²": 8.63, "own_wavenumber_cm⁻¹": 351, "quartiles_cm⁻¹": [290, 330, 390]}, {"axis": "-0.53 0.69 0.49", "force_constant_eV/Å²": 3.07, "own_wavenumber_cm⁻¹": 210, "quartiles_cm⁻¹": [160, 200, 220]}]}], "own_wavenumber_of_F#1_along_its_stiffest_axis": {"by_method_cm⁻¹": {"r²SCAN": 470, "HSE06": 460, "PBEsol": 457, "RPBE": 471}, "methods'_range_as_%_of_their_mean": 3.0}, "bonds_by_method_Å": {"mean from F#1 to Hf#2 and Hf#3": {"r²SCAN": 2.166, "HSE06": 2.169, "PBEsol": 2.169, "RPBE": 2.17}}, "host_crystal": {"primitive_cell_Å": ["5.1136 0.0000 -0.0068", "0.0000 5.1816 0.0000", "-0.8647 0.0000 5.2237"], "supercell_matrices": {"96 sites": [[0, 0, -2], [2, 0, 1], [-1, -2, 0]]}}, "run_times": ["r²SCAN relaxation, force constants and local modes, in VASP, in the small cell (96 atoms): 1,295 s on 16 vCPUs (AMD EPYC).", "HSE06 relaxation and displacements, in VASP, in the small cell (96 atoms): 2,513 s on 32 vCPUs (AMD EPYC).", "PBEsol relaxation and displacements, in VASP, in the small cell (96 atoms): 616 s on 16 vCPUs (AMD EPYC).", "RPBE relaxation and displacements, in VASP, in the small cell (96 atoms): 1,250 s on 16 vCPUs (Intel Xeon).", "r²SCAN single point at another spin, in VASP, in the small cell (96 atoms): 206 s on 32 vCPUs (Intel Xeon)."]}